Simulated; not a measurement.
{"property": "how strain changes a point defect's energies", "host": "rutile SnO2", "formula": "SnO2", "defect": "Ga on a site of Sn paired with Nb on a site of Sn", "symbol": "Ga_Sn–Nb_Sn", "method": "Plane-wave PAW DFT, in a supercell of 120 sites with one k-point away from Γ, Gaussian smearing of 0.01 eV and no symmetry, at 0 K and without vibrations, dispersion or spin–orbit coupling. Each charge starts from its own lowest site, structure and spin, which a search of many sites, rebonded shapes and random moves had found in r²SCAN and HSE06, without strain and with an older build. HSE06 relaxed the atoms to 0.005 eV/Å without strain, and to 0.01 at each strain of the series. DD-r²SCAN, r²SCAN and HSEsol each moved the atoms again, without strain. Each method has its own lattice and elastic constants, and its cutoff's middle is 510 eV in HSE06, 570 eV in DD-r²SCAN, 570 eV in r²SCAN and 570 eV in HSEsol. DD-r²SCAN is a dielectric-dependent global hybrid on r²SCAN, whose 24.3% of exact exchange is the inverse of r²SCAN's optical permittivity. G₀W₀ gives only the slope of the host's gap, on r²SCAN's orbitals and lattice and among 4×4×4 k-points, and warned that its gap or screening isn't converged. Each relaxed cell was searched for lower electronic states, with an open shell's net spin held. A strained one starts from the unstrained structure and magnetic order, so another form may come lower under strain. Dipoles come from the stress less the perfect supercell's, averaged over the defect's own symmetry. Charged formation energies have Kumagai and Oba's correction, with r²SCAN's static permittivity and its slope in the strain. Their dipoles take the band edge's own slope, in place of the program's estimated offset.", "known_error": "Against measurements, and as a share of their mean size, HSE06 missed the volumes of 12 dopants in Si, Ge, GaAs and diamond by 20% on average, the pressure shifts of 16 levels in Si, Ge, GaAs and InP by 19%, and the traceless dipoles of 6 defects in Si and diamond by 26%, with every clear sign right. Most of those levels' shifts are largely the band's own. No other host was checked, and so no oxide or nitride.", "definitions": "Strain and stress are positive in tension. The conventional cell's a lies along x and its b in the plane of x and y, and tensors are listed as xx, yy, zz, yz, xz and xy. The elastic dipole is minus the formation energy's slope in the strain, with the atoms' chemical potentials fixed. The relaxation volume is that energy's slope in the pressure, where 1 Å³ is 6.24 meV/GPa. It's the crystal's change of volume at a fixed number of sites. An atom's listed neighbours are only its nearest, and may leave out bonds that are over about a tenth longer. A charged defect's values depend on where its electrons go, and have the Fermi level tied to the valence band's top unless they name the conduction band. Where a strain splits either edge, dipoles and slopes take its mean, while the series takes the highest valence state and the lowest conduction one. Under biaxial strain the crystal is a film on the named plane with a free face, and under uniaxial stress a bar along the named direction with free sides, both by linear elasticity. The values hold only for the printed form and its copies under the host's symmetry. Any form on an unlike site or along an unlike bond wasn't strained, though it can lie close in energy and have slopes of the other sign.", "notes": ["All the methods share a supercell and k-point that needn't have the host's symmetry. Where an unpaired electron has nearly equal orbitals to choose from, that can pick one or turn the dipole.", "r²SCAN has no value for the charge +1, since a carrier spread over the supercell."], "host_crystal": {"space_group": "P4_2/mnm", "a_b_c_Å": {"HSE06": [4.755, 4.755, 3.188], "DD-r²SCAN": [4.721, 4.721, 3.172], "r²SCAN": [4.76, 4.76, 3.201], "HSEsol": [4.718, 4.718, 3.172]}, "volume_per_atom_Å3": {"HSE06": 12.01, "DD-r²SCAN": 11.78, "r²SCAN": 12.08, "HSEsol": 11.77}, "bulk_modulus_GPa": {"HSE06": 206, "DD-r²SCAN": 227, "r²SCAN": 203, "HSEsol": 220}, "elastic_constants_in_HSE06_GPa": {"C11": 259, "C12": 173, "C13": 155, "C33": 454, "C44": 101, "C66": 206}, "band_gap_eV": {"HSE06": 2.94, "DD-r²SCAN": 4.32, "r²SCAN": 1.78, "HSEsol": 3.08}, "gap_under_pressure_meV_per_GPa": {"HSE06": 55.0, "DD-r²SCAN": 53.7, "r²SCAN": 53.5, "HSEsol": 53.4, "G₀W₀": 69.0}, "dipole_to_add_per_unit_charge_for_the_conduction_band_in_HSE06_eV": [10.5, 10.5, 15.2, 0.0, 0.0, 0.0]}, "states": [{"charge": 1, "net_spin_μB": 1, "structure_in_HSE06": {"point_group_within_0.04_Å": "m", "in_words": "One Nb has 6 O at 1.86 to 2.08 Å, and lies on a site of Sn, which in the perfect crystal has 6 neighbours at a mean 2.06 Å. One Ga has 4 O at 1.92 to 1.96 Å and 1 O at 2.16 Å, and lies 0.24 Å from a site of Sn, which in the perfect crystal has 6 neighbours at a mean 2.06 Å. The largest moments, in μB, are 0.85 on O.", "nearest_atoms_Å": ["Nb -0.09 0.10 -1.55", "Ga 0.09 -0.10 1.55", "O -1.00 0.99 -0.19", "O 0.85 -0.85 3.13", "O -1.45 -1.30 1.55", "O 0.84 -0.84 -0.09", "O 1.28 1.47 1.55", "O 1.35 1.49 -1.64", "O -1.48 -1.36 -1.64", "O -0.97 0.98 -3.15", "O 0.83 -0.83 -3.16", "O -0.98 0.98 3.07"]}, "Bader_charges_and_volumes_in_HSE06": "Nb +3.00 e and 8.9 Å³; Ga +2.06 e and 7.5 Å³; the perfect host's O -1.32 e and 13.1 Å³; the perfect host's Sn +2.64 e and 9.8 Å³", "elastic_dipole_eV": {"HSE06": [-5.9, -5.9, -9.0, -0.8, 0.8, -8.2], "DD-r²SCAN": [-6.2, -6.2, -9.6, -0.6, 0.6, -8.4], "HSEsol": [-6.6, -6.6, -10.1, -0.7, 0.7, -7.6]}, "relaxation_volume_Å3": {"HSE06": -5.0, "DD-r²SCAN": -4.8, "HSEsol": -5.3}, "relaxation_volume_with_the_Fermi_level_at_the_conduction_band_Å3": {"HSE06": 3.8, "DD-r²SCAN": 3.8, "HSEsol": 3.3}, "slopes_of_the_formation_energy": {"meV_per_%_of_biaxial_strain": {"(0 0 1)": {"HSE06": 56, "DD-r²SCAN": 58, "HSEsol": 61}}, "meV_per_%_of_strain_under_uniaxial_stress": {"[1 0 0]": {"HSE06": 12, "DD-r²SCAN": 11, "HSEsol": 12}}}}, {"charge": 0, "net_spin_μB": 0, "structure_in_HSE06": {"point_group_within_0.1_Å": "mm2", "in_words": "One Nb has 6 O at 1.90 to 2.07 Å, and lies on a site of Sn, which in the perfect crystal has 6 neighbours at a mean 2.06 Å. One Ga has 4 O at 1.96 to 1.98 Å and 2 O at 2.17 to 2.18 Å, and lies on a site of Sn, which in the perfect crystal has 6 neighbours at a mean 2.06 Å.", "nearest_atoms_Å": ["Nb 0.00 0.00 -1.58", "Ga 0.00 0.00 1.58", "O 0.91 -0.91 -0.18", "O -0.91 0.91 -0.17", "O -0.91 0.91 3.06", "O 0.91 -0.91 3.06", "O -1.40 -1.40 1.47", "O 1.40 1.40 1.47", "O 1.42 1.42 -1.70", "O -1.42 -1.42 -1.70", "O -0.90 0.90 -3.21", "O 0.90 -0.90 -3.21"]}, "Bader_charges_and_volumes_in_HSE06": "Nb +2.99 e and 8.9 Å³; Ga +2.06 e and 7.5 Å³", "elastic_dipole_eV": {"HSE06": [-7.7, -7.7, -11.9, 0.0, 0.0, -2.8], "DD-r²SCAN": [-8.0, -8.0, -12.3, 0.0, 0.0, -2.8], "r²SCAN": [-7.6, -7.6, -11.8, 0.0, 0.0, -2.6], "HSEsol": [-8.1, -8.1, -12.6, 0.0, 0.0, -2.8]}, "relaxation_volume_Å3": {"HSE06": -6.5, "DD-r²SCAN": -6.2, "r²SCAN": -6.6, "HSEsol": -6.5}, "slopes_of_the_formation_energy": {"meV_per_%_of_biaxial_strain": {"(0 0 1)": {"HSE06": 72, "DD-r²SCAN": 74, "r²SCAN": 70, "HSEsol": 74}}, "meV_per_%_of_strain_under_uniaxial_stress": {"[1 0 0]": {"HSE06": 15, "DD-r²SCAN": 15, "r²SCAN": 14, "HSEsol": 15}}}}], "levels": [{"transition": "(+1/0)", "above_the_valence_band_eV": {"HSE06": 0.34, "DD-r²SCAN": 0.96, "HSEsol": 0.25}, "growth_of_its_distance_from_the_valence_band_meV_per_GPa": {"HSE06": -9, "DD-r²SCAN": -8, "HSEsol": -8}, "growth_of_its_distance_from_the_conduction_band_meV_per_GPa": {"HSE06": 65, "DD-r²SCAN": 62, "HSEsol": 61}}], "agreement_of_the_methods": "Each of the defect's volumes and slopes has 3 to 4 methods. Of the 9 that aren't close to zero, they agree on every sign, and their range is a median 7% of the largest size. They agree on the order of the charges' volumes.", "series_in_HSE06": {"hydrostatic_pressure": {"volume_change_%": [-1.5, 0.0, 1.5], "pressure_GPa": [3.22, 0.0, -2.96], "band_gap_eV": [3.117, 2.944, 2.778], "charge_+1": {"change_in_formation_energy_meV": [-102, 0, 89], "the_same_at_the_conduction_band_meV": [70, 0, -77], "mean_distance_from_Nb_to_its_6_nearest_O_Å": [1.985, 1.993, 2.0], "mean_distance_from_Ga_to_its_4_nearest_O_Å": [1.942, 1.947, 1.951]}, "charge_0": {"change_in_formation_energy_meV": [-130, 0, 122], "mean_distance_from_Nb_to_its_6_nearest_O_Å": [1.988, 1.996, 2.003], "mean_distance_from_Ga_to_its_6_nearest_O_Å": [2.024, 2.038, 2.052]}, "(+1/0)_above_the_valence_band_eV": [0.312, 0.34, 0.372]}, "biaxial_strain_on_(0 0 1)": {"strain_%": [-2.0, -1.0, 0.0, 1.0, 2.0], "stress_GPa": [-6.99, -3.38, 0.0, 3.14, 6.02], "volume_change_per_unit_strain": 1.32, "band_gap_eV": [3.184, 3.058, 2.944, 2.844, 2.76], "rise_of_the_valence_top_beyond_its_mean_slope_meV": [-8, -2, 0, -2, -9], "charge_+1": {"change_in_formation_energy_meV": [-139, -62, 0, 47, 80], "the_same_at_the_conduction_band_meV": [101, 51, 0, -53, -105], "mean_distance_from_Nb_to_its_6_nearest_O_Å": [1.982, 1.987, 1.993, 1.998, 2.004], "mean_distance_from_Ga_to_its_4_nearest_O_Å": [1.927, 1.936, 1.947, 1.959, 1.97]}, "charge_0": {"change_in_formation_energy_meV": [-168, -78, 0, 66, 118], "mean_distance_from_Nb_to_its_6_nearest_O_Å": [1.985, 1.99, 1.996, 2.001, 2.007], "mean_distance_from_Ga_to_its_6_nearest_O_Å": [2.025, 2.031, 2.038, 2.045, 2.051]}, "(+1/0)_above_the_valence_band_eV": [0.31, 0.324, 0.34, 0.358, 0.378]}, "uniaxial_stress_along_[1 0 0]": {"strain_%": [-1.0, 0.0, 1.0], "stress_GPa": [-1.34, 0.0, 1.36], "volume_change_per_unit_strain": 0.27, "band_gap_eV": [2.968, 2.944, 2.923], "charge_+1": {"change_in_formation_energy_meV": [-15, 0, 9], "the_same_at_the_conduction_band_meV": [9, 0, -12], "mean_distance_from_Nb_to_its_6_nearest_O_Å": [1.992, 1.993, 1.994], "mean_distance_from_Ga_to_its_4_nearest_O_Å": [1.945, 1.947, 1.95]}, "charge_0": {"change_in_formation_energy_meV": [-15, 0, 15], "mean_distance_from_Nb_to_its_6_nearest_O_Å": [1.995, 1.996, 1.997], "mean_distance_from_Ga_to_its_6_nearest_O_Å": [2.037, 2.038, 2.04]}, "(+1/0)_above_the_valence_band_eV": [0.34, 0.34, 0.346]}}, "run_times": ["HSE06 relaxation and search for lower states of the perfect supercell, in the DFT code (120 atoms): 27 s on one H200.", "HSE06 relaxation and search for lower states, in the DFT code, 2 runs (120 atoms): 32 to 43 s each on one H100.", "HSE06 relaxations and searches for lower states under strain of the perfect supercell, in the DFT code, 2 runs (120 atoms): 42 to 43 s each on one H200.", "HSE06 relaxations and searches for lower states under strain of the perfect supercell, in the DFT code (120 atoms): 67 s on one H100.", "HSE06 relaxations and searches for lower states under strain, in the DFT code, 2 runs (120 atoms): 146 to 199 s each on one H100.", "DD-r²SCAN relaxation and search for lower states of the perfect supercell, in the DFT code (120 atoms): 31 s on one H200.", "DD-r²SCAN relaxation and search for lower states, in the DFT code, 2 runs (120 atoms): 57 to 58 s each on one H100.", "r²SCAN relaxation and search for lower states of the perfect supercell, in the DFT code (120 atoms): 69 s on 8 vCPUs (AMD EPYC).", "r²SCAN relaxation and search for lower states, in the DFT code, 2 runs (120 atoms): 210 to 371 s each on 8 vCPUs (AMD EPYC 9755).", "HSEsol relaxation and search for lower states of the perfect supercell, in the DFT code (120 atoms): 30 s on one H200.", "HSEsol relaxation and search for lower states, in the DFT code, 2 runs (120 atoms): 38 to 45 s each on one H100."]}